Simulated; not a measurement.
{"formula": "Zr5Mn4Rh", "space_group": "P4/mmm", "property": "orbital make-up of the electronic states", "method": {"name": "r²SCAN, with Löwdin's projections of the states", "program": "our DFT code", "known_error": "In our tests on 61 crystals, our DFT code and VASP agreed within 0.05 eV on a centre and 1 point on a share nine times in ten, but another choice of orbitals often changes a share by 10 to 60% of itself, and typically moves a centre by 0.1 eV, or by 0.3 for an early metal's d and 0.7 for a metal's p."}, "notes": ["Our DFT code projects the states on free atoms' orbitals, made orthogonal by Löwdin's method, and our own script averages over energy, so counts and shares are approximate.", "A shell's centre is the mean energy of the middle 80% of its filled states, over all its element's atoms, and its marks are the means around their 10% and 90% points. Its count includes its share of the bonds, so a formally empty shell has one too.", "Energies are from the Fermi level, and states are counted down to −12 eV, or −17 for Zr 4d. A shell may have gaps between its marks, so its centre is a mean and needn't be a level. Weight in a distant band can pull a mark far out, and the centre too.", "Densities of states are of both spins, and are converged to about 5%, except beside narrow peaks and in dips. Those at the Fermi level are averaged over about 0.1 eV, so beside a steep edge they take in its tail.", "The rest of the states lies in shells that aren't named, such as most elements' outer s, or in no orbital, as between the atoms. Most metals' empty p shells aren't projected on, so their neighbours' counts and shares take in part of that weight.", "The remaining notes are on the crystal's structure and ground state.", "r²SCAN can give a metal moments that are too large, or that the real one lacks, and can choose the wrong order.", "r²SCAN's large moments on Mn made several metals' volumes over 5% too large in our tests."], "caution": "The crystal's structure or ground state is in some doubt; see the notes after the results.", "values": {"filled_shells": {"Zr 4d": {"electrons_per_atom": 3.2, "centre_eV": -2.04, "lower_mark_eV": -4.0, "upper_mark_eV": -0.4}, "Mn 3d": {"electrons_per_atom": 5.6, "centre_eV": -2.78, "lower_mark_eV": -3.7, "upper_mark_eV": -0.9}, "Rh 4d": {"electrons_per_atom": 8.3, "centre_eV": -3.17, "lower_mark_eV": -4.3, "upper_mark_eV": -1.5}}, "states_at_the_fermi_level_per_eV_per_atom": 0.92, "mean_states_per_eV_per_atom_in_ranges_from_the_fermi_level": {"−1.5 to 0 eV": 0.85, "−0.3 to 0 eV": 0.95, "0 to 0.3 eV": 1.15, "0 to 1.5 eV": 1.07}, "shares_at_the_fermi_level_percent": {"Zr 4d": 43, "Mn 3d": 35, "Rh 4d": 5, "the rest": 16}, "states_at_the_fermi_level_per_eV_per_atom_of_its_element": {"Zr 4d": 0.79, "Mn 3d": 0.81, "Rh 4d": 0.47}}, "structure": {"cell": {"a": 3.235, "c": 17.837}, "sites": [["Zr", "1a", 0, 0, 0], ["Zr", "2g", 0, 0, 0.2057], ["Zr", "2g", 0, 0, 0.4064], ["Mn", "2h", 0.5, 0.5, 0.1015], ["Mn", "2h", 0.5, 0.5, 0.3093], ["Rh", "1d", 0.5, 0.5, 0.5]], "relaxed_in": "r²SCAN", "starting_structure": "a guess, made by putting other elements into a known structure and scaling its cell"}, "ground_state": {"method": "r²SCAN", "program": "our DFT code", "energy_above_hull_meV_per_atom": 106, "magnetic_order": "antiferromagnetic", "kind_of_order_is_decided_in_this_method": false}, "notes_on_the_results": {"notes": ["Within 1.5 eV of the Fermi level the density of states, per eV and atom and averaged over about 0.1 eV, is highest (1.23) at +0.20 eV. Within 1.5 eV of the Fermi level it is lowest (0.71) at −1.15 eV.", "The remaining notes are on the crystal's structure and ground state.", "The magnetic order is undecided, since the lowest states are too close to rank with confidence."]}, "run_times": {"this_property": ["Our DFT code, r²SCAN single point with density of states (20 atoms, 363 k-points, 1,200-point k-mesh for the density of states, spin-polarised): 85 s on 16 vCPUs (AMD EPYC)."]}}